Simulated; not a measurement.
{"formula": "SnNb3Se6", "space_group": "P6_322", "property": "plasma frequency and Fermi velocity", "method": {"name": "r²SCAN", "program": "The DFT code and BoltzTraP2 26.3.1", "known_error": "In our tests on 28 metals, its plasma frequencies missed the measured ones by 13% in the median and were mostly too high, most of all in the magnets Fe and FeSn, at 1.7 and 2.6 times the measured."}, "notes": ["BoltzTraP2 interpolated the bands from 1584 irreducible k-points. The sums over the Fermi surface are at 300 K, without spin–orbit coupling. The plasma frequency is Drude's, unscreened. All electrons are taken to have one mean free path λ, which isn't calculated. Correlations that make electrons heavier are left out."], "values": {"plasma_frequency_eV": 2.04, "rms_fermi_velocity_1e5_m_per_s": 3.31, "resistivity_times_mean_free_path_1e-16_ohm_m2": 39.3, "lowest_plasma_frequency_eV": 0.67, "highest_plasma_frequency_eV": 2.46, "resistivity_times_mean_free_path_along_best_axis_1e-16_ohm_m2": 27.3, "resistivity_times_mean_free_path_along_worst_axis_1e-16_ohm_m2": 331}, "structure": {"cell": {"a": 6.073, "c": 15.059}, "sites": [["Sn", "2c", "1/3", "2/3", 0.25], ["Nb", "2a", 0, 0, 0], ["Nb", "4f", "1/3", "2/3", 0.4998], ["Se", "12i", 0.0033, 0.3334, 0.6096]], "relaxed_in": "r²SCAN", "starting_structure": "a guess, made by putting other elements into another crystal's structure, and relaxing or resizing it with learned potentials"}, "ground_state": {"method": "r²SCAN", "program": "dft", "energy_above_hull_meV_per_atom": 0, "magnetic_order": "none"}, "notes_on_the_results": {"notes": ["The plasma frequency is 2.46 eV in the ab plane and 0.67 along c, with a root mean square of 2.04. On their own k-mesh, these sums have 0.35 states per eV and atom at the Fermi level.", "The resistivity times λ is 27.3 × 10⁻¹⁶ Ω m² in the ab plane and 331 along c, with a harmonic mean of 39.3."]}, "run_times": {"this_property": ["r²SCAN single point with band energies, 12 runs (20 atoms, 147 k-points): from 28 s (bands at 20 k-points) to 6.2 min (bands at 320 k-points) on 16 vCPUs, summing to 34 min.", "BoltzTraP2, band interpolation and Boltzmann transport, 6 runs (20 atoms, 7 bands): from 2 s (20 irreducible k-points) to 42 s (1,584 irreducible k-points) on 4 vCPUs (AMD EPYC), summing to 63 s.", "Together these used 9.1 vCPU-hours."]}}